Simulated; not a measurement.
{"title": "P dissolved in IrAl, between its sites and at its vacancies", "series": ["Light impurities in IrAl, at Al vacancies", "Light impurities in IrAl, at Ir vacancies", "Light impurities in IrAl, between the sites", "P in intermetallic compounds, at vacancies", "P in intermetallic compounds, between the sites"], "method": "Plane-wave PAW DFT in VASP 6.6.1, in a neutral periodic cell of the ideal crystal, of fixed size, with no spin–orbit coupling. The supercells have no spin, though PBEsol tested the guest's main structures for a moment. The learned potentials PET-OMat-S 1.0 and PET-MAD-S 1.6 proposed structures and shaped the optimiser's steps, and give none of the values. r²SCAN relaxed them with quicker settings: a coarse 2×2×2 k-mesh, a smearing of 0.2 eV, a cutoff of 400 eV, and softer PAW datasets, some with fewer semicore shells. Those also gave the guest's force constants, by central differences with the host held still. Its final energies are single points at 500 eV, with the recommended or harder datasets, on a 5×5×5 mesh in the coarse mesh's density (Harris's energy), extrapolated from a smearing of 0.1 eV to none. For those each structure was given any symmetry that it had within 0.1 Å, and stretched to those datasets' lattice, which was relaxed at 800 eV. r²SCAN+rVV10, PBEsol and RPBE gave single points at those structures on the coarse mesh, stretched to each one's own lattice (for r²SCAN+rVV10 only to first order, by the pressure), and take r²SCAN's correction for the mesh and its force constants. Each relaxed its own gases and elements.", "search": "Each potential relaxed the guest from starts all over the crystal and within 2.8 Å of each vacancy, and shook the lowest forms. Forms with a neighbour of another element in the vacancy, and the guest at that neighbour's site, were also sought. r²SCAN screened the unlike low ones by single points, and relaxed the likeliest. A lower form can be missed, and the guest meets no other defect or guest. Twenty random cases were searched again, harder and from another seed but with the same potentials. They gave no lower interstitial, and one trap that was 0.04 eV lower. ", "definitions": "A solution energy is that of putting one guest atom in the crystal, in the lowest form found, and is positive where that costs energy. It's static unless it has the zero-point energies, of the guest and the gas alone. At a vacancy the guest may take the empty site or lie beside it, and the removed atom joins its own pure element (face-centred cubic Al; face-centred cubic Ir), so those energies are lower in a crystal that is poor in that element, and the sites are not for one equilibrium. A binding energy is that gained when an interstitial guest meets a vacancy that is already there. A solubility is the guests per host atom in equilibrium with 1 bar of each named gas, for an ideal gas and guests that don't meet. Above about −2 it only says how far the guest's activity must fall for the solution to be dilute, and any compound that the guest forms with the host would cap it. Values at a temperature count the guest's own harmonic vibrations and its equivalent places, but not the host's vibrations, expansion, melting or changes of phase, which can be worth a decade or two. A relaxation volume is the defect's swelling of the crystal at a fixed shape: the rise in the cell's pressure times its volume, over the bulk modulus for an even scaling of the perfect crystal. A free crystal's can differ much where the crystal is anisotropic or its atoms shift under pressure, and a small one even in sign. The strain energy is roughly what the even swelling would release, and hasn't been taken off.", "known_errors": "We found no sound measurement for this sort of guest and host, so these values are unchecked. In tests, a still finer mesh moved solution and binding energies by up to 0.07 eV (6%) in eight cases, harder datasets at 600 eV by up to 0.04 eV (1%) in six, and a self-consistent density moved five solution energies by up to 0.03 eV (1%). Seventeen metals' vacancies were within 3% of a second program's. The fine mesh's own correction can be 0.6 eV (20 to 60%), so the other methods, which borrow it, aren't wholly independent. The cell's size wasn't tested. Relaxation volumes come from the coarse mesh, and were up to 12% off for five interstitials, and probably about 20% for copper's vacancy, though one doubtful test gave 50%.", "doubts": ["Some of these results are doubtful; see the notes after them."], "host": {"name": "IrAl", "structure": "CsCl type", "space_group": "Pm-3m (221)", "r²SCAN lattice constants, Å": [2.994, 2.994, 2.994], "r²SCAN bulk modulus, under a uniform stretch with no relaxation, GPa": 253, "supercell": "108 sites, about 13 Å or more from their images", "formation energy, eV per atom": {"r²SCAN": -1.07, "r²SCAN+rVV10": -1.06, "PBEsol": -0.94, "RPBE": -0.94}, "r²SCAN mean Bader charges, e": {"Ir": -2.25, "Al": 2.25}}, "forms": {"as an interstitial": {"solution energy, eV": {"from P₂ gas": {"static": {"r²SCAN": 6.02, "r²SCAN+rVV10": 5.91, "PBEsol": 5.26, "RPBE": 5.35}, "with zero-point energies": {"r²SCAN": 6.08, "r²SCAN+rVV10": 5.97, "PBEsol": 5.32, "RPBE": 5.41}}, "from PH₃, leaving H₂": {"static": {"r²SCAN": 6.99, "r²SCAN+rVV10": 6.89, "PBEsol": 6.33, "RPBE": 6.15}, "with zero-point energies": {"r²SCAN": 6.84, "r²SCAN+rVV10": 6.73, "PBEsol": 6.18, "RPBE": 6.01}}}, "agreement": "r²SCAN, r²SCAN+rVV10, PBEsol and RPBE put the static solution energy from P₂ gas from 5.26 to 6.02 eV, a spread of 13% of r²SCAN's value.", "log₁₀ of the solubility in this form": {"under P₂": {"100 °C": {"r²SCAN": -86.1, "r²SCAN+rVV10": -84.7, "PBEsol": -75.9, "RPBE": -77.1}, "400 °C": {"r²SCAN": -49.7, "r²SCAN+rVV10": -48.9, "PBEsol": -44.0, "RPBE": -44.7}, "800 °C": {"r²SCAN": -32.7, "r²SCAN+rVV10": -32.2, "PBEsol": -29.1, "RPBE": -29.6}}, "under PH₃ and H₂": {"100 °C": {"r²SCAN": -92.5, "r²SCAN+rVV10": -91.1, "PBEsol": -83.6, "RPBE": -81.3}, "400 °C": {"r²SCAN": -50.7, "r²SCAN+rVV10": -50.0, "PBEsol": -45.8, "RPBE": -44.5}, "800 °C": {"r²SCAN": -31.3, "r²SCAN+rVV10": -30.8, "PBEsol": -28.2, "RPBE": -27.4}}}, "r²SCAN's lowest form": {"form": "The guest lies 1.57 Å from the nearest site, which is one of Al.", "guest's nearest atoms' distances, Å": {"Al": [2.11, 2.11], "Ir": [2.19, 2.19, 2.49, 2.49]}, "guest's Bader charge, e": -0.99, "guest's Bader volume, Å³": 14.0, "quanta of the guest's vibrations, meV": [45, 62, 64], "relaxation volume, Å³": 25.4, "strain energy of the fixed cell, eV": 0.35, "atoms around the guest (x y z from it, Å)": "Al -0.60 0.00 2.02; Al -0.60 0.00 -2.02; Ir 1.11 -1.88 0.00; Ir 1.11 1.88 0.00; Ir -1.97 1.53 0.00; Ir -1.97 -1.53 0.00; Al 2.44 0.00 -1.44; Al 2.44 0.00 1.44; Al -0.49 -3.06 -1.54; Al -0.49 -3.06 1.54; Al -0.49 3.06 -1.54; Al -0.49 3.06 1.54"}}, "at the Al vacancy": {"lone vacancy's formation energy, eV": {"r²SCAN": 1.42, "r²SCAN+rVV10": 1.49, "PBEsol": 1.56, "RPBE": 1.27}, "solution energy, with the making of the vacancy, eV": {"from P₂ gas": {"static": {"r²SCAN": 3.0, "r²SCAN+rVV10": 2.8, "PBEsol": 2.01, "RPBE": 2.62}, "with zero-point energies": {"r²SCAN": 3.01, "r²SCAN+rVV10": 2.8, "PBEsol": 2.02, "RPBE": 2.63}}, "from PH₃, leaving H₂": {"static": {"r²SCAN": 3.98, "r²SCAN+rVV10": 3.77, "PBEsol": 3.08, "RPBE": 3.43}, "with zero-point energies": {"r²SCAN": 3.77, "r²SCAN+rVV10": 3.56, "PBEsol": 2.88, "RPBE": 3.23}}}, "binding energy, eV": {"static": {"r²SCAN": 4.43, "r²SCAN+rVV10": 4.61, "PBEsol": 4.81, "RPBE": 4.0}, "with zero-point energies": {"r²SCAN": 4.49, "r²SCAN+rVV10": 4.67, "PBEsol": 4.86, "RPBE": 4.06}}, "agreement": "r²SCAN, r²SCAN+rVV10, PBEsol and RPBE put the static binding energy from 4.00 to 4.81 eV, a spread of 18% of r²SCAN's value.", "log₁₀ of the vacancies per host atom that would trap half of the guests": {"100 °C": {"r²SCAN": -60.6, "r²SCAN+rVV10": -63.0, "PBEsol": -65.7, "RPBE": -54.8}, "400 °C": {"r²SCAN": -33.8, "r²SCAN+rVV10": -35.2, "PBEsol": -36.7, "RPBE": -30.6}, "800 °C": {"r²SCAN": -21.4, "r²SCAN+rVV10": -22.3, "PBEsol": -23.2, "RPBE": -19.4}}, "in r²SCAN": {"form": "The guest is on a site of Al, 0.0 Å from its centre.", "guest's nearest atoms' distances, Å": {"Ir": [2.57, 2.57, 2.57, 2.57, 2.57, 2.57, 2.57, 2.57], "Al": [3.03, 3.03, 3.03, 3.03, 3.03, 3.03]}, "guest's Bader charge, e": 0.1, "guest's Bader volume, Å³": 11.8, "quanta of the guest's vibrations, meV": [19, 19, 19], "relaxation volume, Å³": 1.7, "strain energy of the fixed cell, eV": 0.0, "atoms around the guest (x y z from it, Å)": "Ir 1.48 -1.48 -1.48; Ir -1.48 1.48 -1.48; Ir 1.48 1.48 1.48; Ir -1.48 -1.48 -1.48; Ir 1.48 -1.48 1.48; Ir -1.48 1.48 1.48; Ir -1.48 -1.48 1.48; Ir 1.48 1.48 -1.48; Al -3.03 0.00 0.00; Al 0.00 0.00 3.03; Al 0.00 -3.03 0.00; Al 0.00 0.00 -3.03; Al 3.03 0.00 0.00; Al 0.00 3.03 0.00"}}, "at the Ir vacancy": {"lone vacancy's formation energy, eV": {"r²SCAN": 0.67, "r²SCAN+rVV10": 0.73, "PBEsol": 0.66, "RPBE": 0.59}, "solution energy, with the making of the vacancy, eV": {"from P₂ gas": {"static": {"r²SCAN": 2.78, "r²SCAN+rVV10": 2.58, "PBEsol": 1.89, "RPBE": 2.46}, "with zero-point energies": {"r²SCAN": 2.8, "r²SCAN+rVV10": 2.6, "PBEsol": 1.9, "RPBE": 2.48}}, "from PH₃, leaving H₂": {"static": {"r²SCAN": 3.76, "r²SCAN+rVV10": 3.56, "PBEsol": 2.96, "RPBE": 3.27}, "with zero-point energies": {"r²SCAN": 3.55, "r²SCAN+rVV10": 3.36, "PBEsol": 2.76, "RPBE": 3.08}}}, "binding energy, eV": {"static": {"r²SCAN": 3.91, "r²SCAN+rVV10": 4.06, "PBEsol": 4.03, "RPBE": 3.48}, "with zero-point energies": {"r²SCAN": 3.95, "r²SCAN+rVV10": 4.1, "PBEsol": 4.08, "RPBE": 3.52}}, "agreement": "r²SCAN, r²SCAN+rVV10, PBEsol and RPBE put the static binding energy from 3.48 to 4.06 eV, a spread of 15% of r²SCAN's value.", "log₁₀ of the vacancies per host atom that would trap half of the guests": {"100 °C": {"r²SCAN": -53.1, "r²SCAN+rVV10": -55.1, "PBEsol": -54.8, "RPBE": -47.3}, "400 °C": {"r²SCAN": -29.5, "r²SCAN+rVV10": -30.6, "PBEsol": -30.4, "RPBE": -26.3}, "800 °C": {"r²SCAN": -18.6, "r²SCAN+rVV10": -19.3, "PBEsol": -19.2, "RPBE": -16.6}}, "in r²SCAN": {"form": "The guest is on a site of Ir, 0.0 Å from its centre.", "guest's nearest atoms' distances, Å": {"Al": [2.6, 2.6, 2.6, 2.6, 2.6, 2.6, 2.6, 2.6], "Ir": [3.01, 3.01, 3.01, 3.01, 3.01, 3.01]}, "guest's Bader charge, e": -1.28, "guest's Bader volume, Å³": 18.3, "quanta of the guest's vibrations, meV": [26, 26, 26], "relaxation volume, Å³": 3.0, "strain energy of the fixed cell, eV": 0.01, "atoms around the guest (x y z from it, Å)": "Al -1.50 1.50 1.50; Al 1.50 -1.50 1.50; Al -1.50 -1.50 -1.50; Al -1.50 -1.50 1.50; Al 1.50 1.50 -1.50; Al 1.50 1.50 1.50; Al -1.50 1.50 -1.50; Al 1.50 -1.50 -1.50; Ir 0.00 0.00 3.01; Ir -3.01 0.00 0.00; Ir 0.00 -3.01 0.00; Ir 3.01 0.00 0.00; Ir 0.00 0.00 -3.01; Ir 0.00 3.01 0.00"}}}, "notes_on_the_results": {"doubts": ["In r²SCAN, vacancies of all its elements, in the crystal's own proportions, cost only -0.02 eV each. So the real crystal is probably full of them, and the ideal one may describe it poorly.", "The fixed cell holds 0.35 eV of strain with the lowest interstitial, and in a larger one its energy would probably be lower by half of that or more."]}, "run_times": ["a perfect crystal, relaxed in r²SCAN in VASP, 4 runs (1 to 2 atoms): 28 to 86 s each on 32 vCPUs (AMD EPYC, Intel Xeon).", "a perfect crystal, relaxed in PBEsol in VASP, 3 runs (1 to 2 atoms): 27 to 42 s each on 32 vCPUs (AMD EPYC).", "a perfect crystal, relaxed in RPBE in VASP, 3 runs (1 to 2 atoms): 27 to 52 s each on 32 vCPUs (AMD EPYC).", "a perfect crystal, relaxed in r²SCAN+rVV10 in VASP, 3 runs (1 to 2 atoms): 52 to 92 s each on 32 vCPUs (AMD EPYC, Intel Xeon).", "a reference gas, relaxed in r²SCAN in VASP, with its vibrations, 3 runs (2 to 4 atoms): 186 to 377 s each on 16 vCPUs (AMD EPYC).", "a reference gas, relaxed in PBEsol in VASP, with its vibrations, 3 runs (2 to 4 atoms): 65 to 195 s each on 16 vCPUs (AMD EPYC, Intel Xeon).", "a reference gas, relaxed in RPBE in VASP, with its vibrations, 3 runs (2 to 4 atoms): 90 to 153 s each on 16 vCPUs (AMD EPYC).", "a reference gas, relaxed in r²SCAN+rVV10 in VASP, with its vibrations, 3 runs (2 to 4 atoms): 446 to 859 s each on 16 vCPUs (AMD EPYC).", "single points in r²SCAN and r²SCAN+rVV10 in VASP, with Bader charges by critic2, and r²SCAN's levels on the fine mesh, 7 runs (107 to 109 atoms): 1,654 to 4,649 s each on 32 vCPUs (AMD EPYC, Intel Xeon).", "a PBEsol single point in VASP, on the coarse mesh, 7 runs (107 to 109 atoms): 460 to 658 s each on 16 vCPUs (AMD EPYC, Intel Xeon).", "a RPBE single point in VASP, on the coarse mesh, 7 runs (107 to 109 atoms): 338 to 616 s each on 16 vCPUs (AMD EPYC, Intel Xeon).", "a search for forms and paths with the learned potential PET-OMat-S 1.0, which only proposes structures (109 atoms): 302 s on 8 vCPUs (Intel Xeon).", "a search for forms and paths with the learned potential PET-MAD-S 1.6, which only proposes structures (109 atoms): 369 s on 8 vCPUs (Intel Xeon).", "the choice of the next runs, with any further paths from the learned potential PET-OMat-S 1.0, 3 runs: 2 to 3 s each on 4 vCPUs (AMD EPYC, Intel Xeon).", "a r²SCAN single point in VASP, to screen a proposed structure, 9 runs (107 to 109 atoms): 432 to 798 s each on 16 vCPUs (AMD EPYC, Intel Xeon).", "a r²SCAN relaxation in VASP, with the guest's force constants, 4 runs (108 to 109 atoms): 1,126 to 1,804 s each on 32 vCPUs (AMD EPYC, Intel Xeon).", "a r²SCAN search for a saddle in VASP, with the guest's force constants and a descent to its ends (109 atoms): 2,325 s on 32 vCPUs (AMD EPYC).", "PBEsol single points in VASP, with and without spin, 4 runs (108 to 109 atoms): 968 to 1,314 s each on 16 vCPUs (AMD EPYC, Intel Xeon).", "a search for single sites' forms with the learned potential PET-MAD-S 1.6, which only proposes structures, 2 runs (107 atoms): 294 to 433 s each on 4 vCPUs (AMD EPYC).", "a search for single sites' forms with the learned potential PET-OMat-S 1.0, which only proposes structures, 2 runs (107 atoms): 166 to 245 s each on 4 vCPUs (AMD EPYC).", "a r²SCAN relaxation in VASP, 2 runs (107 atoms): 640 to 984 s each on 32 vCPUs (AMD EPYC).", "a search for the guest's forms at a vacancy with the learned potential PET-OMat-S 1.0, which only proposes structures, 4 runs (108 atoms): 77 to 155 s each on 8 vCPUs (AMD EPYC, Intel Xeon).", "a search for the guest's forms at a vacancy with the learned potential PET-MAD-S 1.6, which only proposes structures, 2 runs (108 atoms): 168 to 217 s each on 8 vCPUs (AMD EPYC, Intel Xeon)."]}